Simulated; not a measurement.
{"reaction": "Cu(P(CH3)3)(acac) + OH → Cu(P(CH2)(CH3)2)(acac) + H2O", "what": "Abstraction in the gas: OH takes H from C.", "abbreviations": {"acac": "acetylacetonate, C5H7O2"}, "about": "One reaction of two uncharged molecules in the gas. The first is a precursor for atomic layer or chemical vapour deposition, a fragment of one or the product of its earlier exchanges, and the other a co-reactant, etchant, by-product or radical that it may meet. Such reactions run where doses overlap, and are only analogues of those on a surface. The reaction was listed by rule, so the same pair may react faster in another way, and its molecules may never have been made. Each is taken as a monomer, though some, such as BH3 and many of Al's, dimerise. Formulas show which atoms are joined, and no multiple bonds.", "method": {"program": "PySCF 2.15.1, in Gaussian basis sets with density fitting. Elements beyond Kr have scalar-relativistic core potentials, and lighter ones no relativity.", "search": "The learned potential OrbMol-v2 searched each molecule's shapes, conformers and spins. It sought the path from random guesses with the bonds half made, and by drawing the free molecules together, and followed each saddle down on both sides. Isomers of one complex are taken to interconvert freely.", "structures": "The lowest few forms of each molecule and the lowest path's saddles were relaxed in ωB97X-D3(BJ), in def2-TZVP with def2-SVP on C and H. So were that path's intermediates, and the reactants' complex and the deepest one where the potential binds them by over 34 kJ/mol, in one whole spin. That functional also gave the harmonic vibrations (by finite differences), the dipoles, the Mayer bond orders and the Hirshfeld charges, whose free atoms are spherical, spin-restricted Hartree–Fock ones.", "energies": "Single points on those structures in def2-TZVPD, with no counterpoise correction. ωB97M-V is the main method, and each molecule has the spin that is lowest in it. Open shells are unrestricted, and so is a singlet saddle, pair's complex or molecule with a partly filled d shell, where ωB97X-D3(BJ) finds that lower. Those states were tested for stability only in that functional, from which the others start. The d⁰ molecules of Cr, Ru and Os were tested too, unless a doubt says otherwise, but are taken as open shells only where all four functionals prefer that by 8 kJ/mol or more, since exact exchange favours it. Other singlet molecules are restricted and untested. r²SCAN has no exact exchange, and usually puts barriers too low. Spin–orbit coupling is left out, but for the levels of free O, OH and halogen atoms, which are from separate first-order PBE0 runs in our DFT code.", "thermal_terms": "Ideal gases at 1 bar, of rigid rotors with unscaled harmonic vibrations, each in one conformer. The entropy of modes under about 100 cm⁻¹ is damped by Grimme's formula. All the methods share these terms.", "rates": "Transition-state theory from the free reactants over each saddle, with Eckart's tunnelling. That is in series with their meeting, as hard spheres 5 Å across, and with the products' parting, by detailed balance with such a meeting (or for a single product, with its falling apart at kT/h). They're forward rates, in the limit of high pressure, with any complex in a steady state. An error of 10 kJ/mol changes one eightfold at 300 °C. The shared entropies' error can be tenfold too, and isn't in the spread."}, "known_errors": ["Against measurements on small molecules, ωB97M-V missed three of our five marks. Its reaction enthalpies are off by 7 kJ/mol on average (8%) in 27 cases with no transition metal, which passed, and by 20 (24%) in 14 with one, which missed. Its 16 rates of abstraction are off threefold on average, which passed. Its 12 other rates are off twentyfold, and their changes between like cases by 106%, which missed. The worst are its only two of transition metals: Ti(NMe2)4 with NH3 is ten million times too slow, for no known reason, and Fe(CO)4 with H2, which changes spin, 20,000 times too fast. Its 20 activation energies are off by 7 kJ/mol (42%), which missed. In that order CCSD(T), which lacks that Ti case, is off by 6%, 16%, elevenfold, eightfold and 21%. Four more cases have no calculated rate. Nearly all the rates are of silanes and germanes, and none is of Mo, W, Ru, Rh or Ir, nor of an exchange between centres, a silylation, an addition to an oxo or a transfer of O.", "In 47 random cases with a rate, most of them small, a separate search from other random starts gave one over ten times higher in 1 (2%), by 300,000 times, and over ten times lower in 2.", "DFT refines only the potential's lowest saddle for a stage, unless that fails. "], "molecules": {"Cu(P(CH3)3)(acac)": {"spin": "singlet", "reacting_bonds": ["C–H 1.10 Å, order 0.94"], "charges_e": ["Cu +0.29", "C -0.17"], "dipole_D": 3.92, "symmetry_number": 1}, "OH": {"spin": "doublet", "dipole_D": 1.75, "symmetry_number": 1}, "Cu(P(CH2)(CH3)2)(acac)": {"spin": "doublet", "charges_e": ["Cu +0.46"], "dipole_D": 2.29, "symmetry_number": 1}, "H2O": {"spin": "singlet", "reacting_bonds": ["O–H 0.96 Å, order 1.00"], "dipole_D": 2.05, "symmetry_number": 2}}, "reaction_enthalpy_at_298_K_kJ_mol": {"ωB97M-V": -71.9, "PW6B95-D3(BJ)": -83.2, "PBE0-D3(BJ)": -79.5, "r²SCAN-D4": -90.7, "range": "18.8 kJ/mol, 23% of their mean size", "signs": "agree"}, "of_which_zero_point_kJ_mol": -0.1, "reaction_entropy_at_298_K_J_mol_K": 2.0, "ωB97M-V_reaction_free_energy_at_1_bar_kJ_mol": {"100 °C": -72.6, "200 °C": -72.7, "300 °C": -72.7, "400 °C": -72.8}, "paths": [{"whole_spin": "doublet", "tries": 336, "path": "The lowest found. A lower one may exist.", "stages": [{"saddle_between": "the reactants' complex and the products' complex, by descents on the potential, whose saddle is like this one", "imaginary_mode_cm-1": "279i", "enthalpy_over_the_free_reactants_at_298_K_kJ_mol": {"ωB97M-V": -63.0, "PW6B95-D3(BJ)": -77.4, "PBE0-D3(BJ)": -80.0, "r²SCAN-D4": -100.4, "range": "37.4 kJ/mol, 47% of their mean size", "signs": "agree"}, "of_which_zero_point_kJ_mol": 5.2, "entropy_at_298_K_J_mol_K": -150.7, "parting": ["C–H 2.02 Å, order 0.20"], "forming": ["O–H 1.00 Å, order 0.86"], "other_bonds_between_the_two": ["Cu–O 2.18 Å, order 0.30"], "charge_on_the_first_reactants_atoms_e": 0.11, "spin_on_them": 0.96, "structure_Å": "Cu 0.00 0.00 0.00; C -0.81 3.90 1.48; H -1.39 4.28 0.62; H -1.54 3.62 2.26; H -0.16 4.70 1.87; C -0.05 2.67 1.05; O -0.77 1.72 0.61; C 1.36 2.68 1.17; H 1.82 3.58 1.57; C 2.23 1.63 0.80; C 3.72 1.83 0.99; H 4.22 1.73 0.02; H 4.11 1.02 1.64; H 3.97 2.80 1.44; O 1.89 0.51 0.32; C -3.10 -0.43 -0.94; H -2.76 -0.52 -1.98; H -3.17 0.64 -0.68; H -4.08 -0.91 -0.83; P -1.88 -1.22 0.14; C -2.55 -1.06 1.83; H -1.89 -1.59 2.53; H -2.57 0.01 2.10; H -3.56 -1.49 1.89; C -1.61 -2.82 -0.37; H 0.04 -2.11 -1.29; H -2.14 -3.21 -1.25; H -1.19 -3.54 0.33; O 0.65 -1.37 -1.57; H 1.55 -1.64 -1.34"}], "lowest_complexes_found": [{"what": "the reactants' complex", "enthalpy_over_the_free_reactants_at_298_K_kJ_mol": {"ωB97M-V": -191.9, "PW6B95-D3(BJ)": -195.9, "PBE0-D3(BJ)": -193.6, "r²SCAN-D4": -206.3, "range": "14.4 kJ/mol, 7% of their mean size", "signs": "agree"}, "entropy_at_298_K_J_mol_K": -155.1, "parting": ["C–H 1.10 Å, order 0.93"], "forming": ["O–H 2.60 Å, order 0.00"], "other_bonds_between_the_two": ["Cu–O 1.87 Å, order 0.84"], "charge_on_the_first_reactants_atoms_e": 0.4, "spin_on_them": 0.86}]}], "rates": {"°C": [100, 200, 300, 400], "log10_rate_constant_cm3_per_molecule_and_s": {"ωB97M-V": [-9.3, -9.2, -9.2, -9.4], "PW6B95-D3(BJ)": [-9.3, -9.2, -9.2, -9.2], "PBE0-D3(BJ)": [-9.3, -9.2, -9.2, -9.1], "r²SCAN-D4": [-9.3, -9.2, -9.2, -9.1], "range": [0.0, 0.0, 0.0, 0.3]}, "ωB97M-V_log10_chance_per_collision": [0.0, 0.0, 0.0, -0.2], "ωB97M-V_limited_at_300_°C_by": "the reactants' meeting, so this is only a ceiling, and the need to line up can make the real rate far lower", "ωB97M-V_tunnelling_factor_at_the_highest_saddle": [1.0, 1.0, 1.0, 1.0]}, "doubts": ["Some of these results are doubtful; see the notes after them."], "notes_on_the_results": {"doubts": ["Its highest saddle lies below the free reactants in electronic energy, where transition-state theory overstates the rate. No barrier was sought on the way into the complex before it.", "At 100 °C and 1 bar a complex's free energy in ωB97M-V is 61 kJ/mol under both the free reactants' and the products'. So once collisions have cooled it the pair can be held there, and the products may come far more slowly than this rate, which counts only free reactants."]}, "run_times": ["search over shapes, conformers and spins, with the learned potential OrbMol-v2, 2 runs (27 to 28 atoms): 76 to 117 s each on 16 vCPUs (AMD EPYC).", "ωB97X-D3(BJ) relaxations and vibrations, and single points in four functionals, in PySCF, 2 runs (27 to 28 atoms): 3,054 to 5,138 s each on 16 vCPUs (AMD EPYC).", "search over shapes, conformers and spins, with the learned potential OrbMol-v2, 2 runs (2 to 3 atoms): 9 to 13 s each on 4 vCPUs (Intel Xeon).", "ωB97X-D3(BJ) relaxations and vibrations, and single points in four functionals, in PySCF, 2 runs (2 to 3 atoms): 7 to 18 s each on 4 vCPUs (AMD EPYC).", "search for a reaction's path, with the learned potential OrbMol-v2, 2 runs (30 atoms): 1,326 to 2,452 s each on 16 vCPUs (AMD EPYC).", "ωB97X-D3(BJ) saddle search and vibrations, and single points in four functionals, in PySCF (30 atoms): 7,357 s on 16 vCPUs (AMD EPYC).", "ωB97X-D3(BJ) relaxation of a complex, its vibrations, and single points in four functionals, in PySCF (30 atoms): 5,756 s on 16 vCPUs (AMD EPYC)."]}